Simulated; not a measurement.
{"material": "amorphous Si₅₈Sc₁₉Y₁₇Ti₆ oxide", "family": "silicate, aluminate and oxynitride glasses", "design": {"Al": 0, "Mg": 0, "Sr": 0, "La": 0, "Y": 17, "Sc": 19, "Ta": 0, "Ti": 6, "nitrogen": 0}, "nominal_atomic_percent": {"Si": 20.57, "Sc": 6.74, "Y": 6.03, "Ti": 2.13, "O": 64.54}, "method": "One small cell of this glass, which a learned potential quenched from the melt. r²SCAN in the DFT code relaxed the atoms without spin, in a cell whose volume the potential had set, and HSE06 was run on the result. A gap lies between a cell's highest filled and lowest empty levels at Γ, so tail and defect states count. The formation energy is from the elements' crystals and O₂ and N₂ molecules, with no correction. The quench is many orders of magnitude faster than any real melt's, and the glass has no hydrogen or pores, so a deposited film may be denser or lighter. This composition may crystallise or unmix when it is really melted.", "check_against_measurements": "None of these values has been checked against measurements.", "atoms_in_the_cell": {"O": 51, "Sc": 5, "Si": 16, "Ti": 2, "Y": 5}, "shows_crystalline_order": false, "formation_energy_ev_per_atom": -3.206, "r2scan_gap_ev": 3.53, "hse06_gap_ev": 4.88, "relaxation": {"converged": true, "steps": 12, "energy_change_ev": -0.17, "largest_force_left_ev_per_angstrom": 0.032}, "structure_from_the_learned_potential": {"cubic_cell_side_angstrom": 10.295, "positions_angstrom": {"O": [[6.67, 1.132, 6.791], [8.703, 6.728, 5.873], [1.052, 3.071, 7.11], [8.183, 1.434, 0.56], [7.431, 6.764, 8.297], [5.073, 7.266, 5.957], [4.127, 4.871, 5.27], [3.793, 9.0, 2.565], [8.693, 3.388, 6.505], [6.575, 7.614, 0.819], [9.504, 3.189, 9.045], [0.823, 5.989, 9.947], [3.358, 2.093, 7.329], [2.807, 7.912, 4.772], [1.842, 8.446, 9.479], [3.502, 8.687, 7.399], [9.312, 6.878, 1.607], [8.74, 0.502, 8.386], [1.261, 0.455, 7.776], [0.637, 2.37, 2.617], [6.737, 4.819, 0.763], [1.971, 2.796, 9.908], [4.913, 5.288, 7.789], [10.264, 5.234, 7.574], [2.968, 1.836, 1.74], [8.759, 9.247, 0.079], [0.943, 0.673, 0.34], [4.932, 4.469, 2.672], [8.982, 9.365, 2.922], [6.615, 5.208, 5.696], [4.468, 9.904, 5.51], [3.648, 0.481, 9.864], [1.693, 7.177, 2.407], [6.332, 10.248, 9.402], [4.324, 7.472, 9.573], [1.592, 9.741, 3.381], [5.919, 2.393, 1.465], [9.952, 7.708, 8.029], [2.258, 6.437, 7.959], [7.413, 6.791, 3.496], [7.991, 1.874, 3.186], [1.985, 4.536, 1.897], [3.011, 3.078, 3.843], [8.894, 0.851, 5.621], [1.772, 1.207, 5.29], [6.547, 10.202, 1.934], [7.892, 8.973, 6.864], [8.349, 4.532, 4.06], [4.455, 4.204, 10.242], [9.723, 4.414, 1.405], [5.453, 2.609, 4.566]], "Sc": [[10.153, 2.655, 0.469], [8.112, 5.303, 2.156], [6.034, 6.226, 9.586], [7.537, 2.649, 5.108], [0.361, 9.684, 9.154]], "Si": [[7.143, 1.403, 1.915], [7.809, 5.9, 4.801], [9.846, 3.652, 7.559], [4.482, 3.796, 4.099], [2.442, 1.349, 0.215], [1.812, 1.629, 6.841], [8.425, 7.496, 7.284], [2.41, 8.363, 3.203], [2.072, 3.065, 2.492], [5.175, 5.665, 6.25], [5.424, 3.92, 1.189], [3.019, 7.755, 8.67], [8.053, 0.299, 6.86], [0.631, 6.401, 8.415], [7.882, 0.186, 9.771], [3.946, 8.403, 5.81]], "Ti": [[0.701, 5.872, 1.448], [8.151, 8.337, 1.768]], "Y": [[4.989, 9.167, 0.754], [3.434, 0.723, 3.919], [3.11, 4.067, 8.503], [4.797, 0.481, 7.732], [10.107, 0.661, 3.813]]}}, "structure_relaxed_by_dft": {"cubic_cell_side_angstrom": 10.295, "positions_angstrom": {"O": [[6.672, 1.138, 6.823], [8.704, 6.768, 5.816], [1.02, 3.058, 7.107], [8.193, 1.409, 0.587], [7.449, 6.782, 8.25], [5.03, 7.304, 5.984], [4.115, 4.93, 5.207], [3.798, 9.021, 2.586], [8.649, 3.444, 6.517], [6.564, 7.552, 0.789], [9.504, 3.226, 9.041], [0.824, 5.947, 9.928], [3.331, 2.078, 7.35], [2.785, 7.95, 4.771], [1.835, 8.42, 9.5], [3.448, 8.727, 7.404], [9.347, 6.883, 1.61], [8.743, 0.502, 8.436], [1.215, 0.443, 7.801], [0.645, 2.37, 2.631], [6.719, 4.76, 0.706], [1.917, 2.755, 9.884], [4.892, 5.262, 7.75], [10.254, 5.257, 7.546], [2.97, 1.828, 1.728], [8.755, 9.211, 0.119], [0.937, 0.641, 0.36], [4.947, 4.442, 2.631], [9.043, 9.329, 2.972], [6.587, 5.313, 5.634], [4.46, 9.931, 5.542], [3.641, 0.469, 9.865], [1.695, 7.193, 2.386], [6.333, 10.219, 9.432], [4.339, 7.476, 9.531], [1.595, 9.771, 3.376], [5.943, 2.323, 1.522], [9.968, 7.715, 8.012], [2.259, 6.437, 7.953], [7.472, 6.885, 3.424], [8.018, 1.82, 3.229], [2.004, 4.533, 1.854], [3.022, 3.075, 3.825], [8.93, 0.915, 5.685], [1.757, 1.186, 5.319], [6.647, 10.106, 1.954], [7.925, 9.003, 6.854], [8.275, 4.576, 4.003], [4.43, 4.014, 10.236], [9.734, 4.414, 1.416], [5.474, 2.663, 4.574]], "Sc": [[10.129, 2.65, 0.443], [8.101, 5.318, 2.086], [6.1, 6.275, 9.586], [7.53, 2.684, 5.104], [0.346, 9.666, 9.191]], "Si": [[7.179, 1.341, 1.947], [7.791, 5.962, 4.739], [9.832, 3.676, 7.542], [4.481, 3.824, 4.074], [2.428, 1.327, 0.212], [1.78, 1.619, 6.874], [8.448, 7.514, 7.241], [2.404, 8.381, 3.194], [2.079, 3.066, 2.47], [5.141, 5.701, 6.223], [5.441, 3.842, 1.17], [3.011, 7.763, 8.665], [8.07, 0.331, 6.904], [0.633, 6.411, 8.397], [7.884, 0.142, 9.808], [3.904, 8.439, 5.822]], "Ti": [[0.705, 5.862, 1.435], [8.167, 8.318, 1.909]], "Y": [[5.024, 9.127, 0.771], [3.428, 0.736, 3.933], [3.106, 4.045, 8.527], [4.798, 0.48, 7.764], [10.143, 0.689, 3.874]]}}, "run_times": ["a learned potential's quench at 7 K/ps in LAMMPS, 4 melts to a run, 4 runs (398 to 400 atoms): 2,798 to 2,811 s each on 4 vCPUs (Intel Xeon).", "a learned potential's quench of 6 small cells in LAMMPS (79 atoms): 153 s on 4 vCPUs (Intel Xeon).", "r²SCAN relaxation, 6 runs (79 atoms): 37 to 131 s each on 16 vCPUs (Intel Xeon).", "r²SCAN single point, 6 runs (79 atoms): 7 to 12 s each on 16 vCPUs (Intel Xeon).", "HSE06 single point, 6 runs (79 atoms): 13 to 26 s each on 16 vCPUs (AMD EPYC, Intel Xeon)."]}